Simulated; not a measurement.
{"subject": "Diffusion of F along the Σ5 (310)[001] symmetric tilt boundary of W (bcc)", "series": ["Solutes and the host's own atoms diffusing along the Σ5 (310)[001] symmetric tilt boundary of W (bcc), in which the moving element changes", "Diffusion of F along grain boundaries of W (bcc), in which the boundary changes", "Diffusion of F along the Σ5 (310)[001] symmetric tilt boundary of metals, in which the host changes"], "method": "Plane-wave PAW r²SCAN, at a cutoff of 570 eV, with no spin–orbit coupling, zero-point energy, tunnelling or entropy. The periodic cell has 130 sites and one defect, 9.4 Å from its images. Its size is fixed, as are the atoms at its second boundary, 13.3 Å away. The perfect crystal's cell has 128 sites, and meshes that are about as dense. A learned potential proposed the defect's forms and the hops between them, some of several atoms at once, within about 4.5 Å of the boundary. An optimiser of ours then relaxed on r²SCAN's forces the forms that might be lowest, and the forms and saddles of the lowest routes, aiming at 0.03 eV/Å, on 5 k-points and with a Gaussian smearing of 0.25 eV. Those runs had no spin. Hops in which atoms pass from site to site in a ring round the cell were left out. Each relaxed hop was traced from end to end, in steps that move no atom by more than about 1 Å, so a short one may have no points but its ends and its top. No frequencies were calculated. Each energy is a single point on 26 k-points, with a search for lower electronic states, extrapolated from a smearing of 0.15 eV. There the program solves a few k-points and interpolates to the rest, and the search's trials take a coarser mesh. The other methods are such single points on r²SCAN's deciding structures, on 26 k-points, scaled to their own volume of W: PBEsol (510 eV, lengths × 0.9952) and RPBE (510 eV, lengths × 1.0091). Lengths, charges and moments are r²SCAN's. A route is a chain of hops that carries F on without end, at least partly along the named direction, and its migration barrier is its highest point over that defect's lowest form. A guest and its vacancy or extra atom travel together, within about half the cell's width, so routes on which they part are left out. Each activation energy counts from the lowest state in its own cell, so where the boundary binds the mover it can have a higher one than the crystal and still carry more. An activation energy adds the cost of forming that defect from the lowest state of F in the same cell, with the host's atoms taken from or given to the perfect crystal.", "known_errors": "In random cases without a gap, a second search, twice as hard and on another potential, changed the easiest direction's value by 0.03 eV on average (2% of the mean value), and by over 0.1 eV in 4 of 32, and the other direction's by 0.02 eV on average (1% of the mean value), and by over 0.1 eV in 3 of 32. In tests, mostly of metals' grain boundaries, a new search in a cell of about twice the area changed the easiest direction's value by 0.15 eV on average (8% of the mean value), and by over 0.1 eV in 7 of 12, and the other direction's by 0.13 eV on average (6% of the mean value), and by over 0.1 eV in 3 of 11. One ordered boundary or interface at 0 K isn't a real one, which is more disordered and has many routes.", "lab_check": "This sort missed its lab check, of activation energies in metals. Differences between guests in one metal were off by 0.41 eV, or 148% of their measured size. Differences between metals' self-diffusion were off by 0.50 eV, or 54% of their measured size. Most guests' measurements are of the triple product, which includes segregation, and were compared with the route's top over the guest in the perfect crystal. The median of three of our higher-energy boundaries stood for a polycrystal. Each was taken in its easiest direction, though a real polycrystal needs the harder ones too.", "clean_boundary": {"method": "r²SCAN", "crystal": "bcc", "sigma": 5, "disorientation_deg": 36.87, "energy_J_m2": 2.387, "excess_volume_A": 0.31, "work_of_separation_J_m2": 5.77, "roomiest_hole_radius_A": 2.23, "roomiest_hole_radius_in_the_bulk_A": 1.77, "repeat_in_coincidence_cells": 1, "found_by": "A search of 2,115 trials on interatomic potentials, ranked by the learned PET-MAD, varied the grains' slide, the boundary's number of atoms and its repeat, at the crystal's composition. r²SCAN relaxed the lowest candidates, and this is the lowest of those that ended soundly, or the simplest that ties with it."}, "in_the_perfect_crystal": [{"defect": "F on a site", "searched": {"PET-MAD": {"starts": 5, "forms": 2}, "r²SCAN": {"forms": 1}}, "forms": [{"form": "A", "F": {"neighbours_A": {"W": [2.19, 2.33, 2.34, 2.34, 2.35]}, "next_atom_beyond_those_A": 3.35, "Voronoi_volume_A3": 14.9, "from_the_nearest_W_site_A": 1.06, "Bader_charge_e": -0.79}, "over_the_lowest_form_eV": {"r²SCAN": 0.0}}], "lowest_form_over_the_lowest_state_of_F_here_eV": {"r²SCAN": 0.0, "PBEsol": 0.0, "RPBE": 0.0}}, {"defect": "F in place of W, with one W vacancy", "not_calculated": "The learned potential put this defect's forms, and any routes that it found, over 1 eV above another's."}, {"defect": "F as an interstitial", "searched": {"PET-MAD": {"starts": 22, "forms": 2, "paths": 70}, "r²SCAN": {"forms": 1, "paths": 5, "further_tops_looked_at": 5}}, "forms": [{"form": "A", "F": {"neighbours_A": {"W": [2.01, 2.01, 2.02, 2.02]}, "next_atom_beyond_those_A": 2.9, "Voronoi_volume_A3": 10.8, "Bader_charge_e": -0.84}, "over_the_lowest_form_eV": {"r²SCAN": 0.0}}], "lowest_form_over_the_lowest_state_of_F_here_eV": {"r²SCAN": 0.59, "PBEsol": 0.68, "RPBE": 0.81}, "main_hops": [{"hop": 1, "between_forms": ["A", "A"], "atoms_that_move_A": [["F", 1.12]], "F_at_the_top": {"neighbours_A": {"W": [1.97, 1.97, 2.04, 2.37, 2.37]}, "next_atom_beyond_those_A": 2.8, "Voronoi_volume_A3": 10.9, "Bader_charge_e": -0.85}, "top_over_its_two_ends_eV": {"r²SCAN": [0.37, 0.37]}, "top_over_the_lowest_form_eV": {"r²SCAN": 0.37}}], "lowest_route_in_any_direction": {"hops_in_a_repeat": 4, "repeat_A": 3.17, "highest_hop": 1, "migration_barrier_eV": {"r²SCAN": 0.37, "PBEsol": 0.36, "RPBE": 0.33}}}], "at_the_boundary": [{"defect": "F on a site", "searched": {"PET-MAD": {"starts": 21, "forms": 7}, "r²SCAN": {"forms": 1}}, "forms": [{"form": "A", "F": {"height_A": 0.79, "neighbours_A": {"W": [2.19, 2.21, 2.26, 2.33]}, "next_atom_beyond_those_A": 3.27, "Voronoi_volume_A3": 16.4, "from_the_nearest_W_site_A": 1.17, "Bader_charge_e": -0.8}, "over_the_lowest_form_eV": {"r²SCAN": 0.0}}], "lowest_form_over_the_lowest_state_of_F_here_eV": {"r²SCAN": 0.33, "PBEsol": 0.4, "RPBE": 0.24}}, {"defect": "F in place of W, with one W vacancy", "not_calculated": "The learned potential put this defect's forms, and any routes that it found, over 1 eV above another's."}, {"defect": "F as an interstitial", "searched": {"PET-MAD": {"starts": 84, "forms": 24, "paths": 191}, "r²SCAN": {"forms": 4, "paths": 7, "further_tops_looked_at": 20}}, "forms": [{"form": "A", "F": {"height_A": 0.0, "neighbours_A": {"W": [2.11, 2.11, 2.25, 2.25]}, "next_atom_beyond_those_A": 2.75, "Voronoi_volume_A3": 12.8, "Bader_charge_e": -0.83}, "over_the_lowest_form_eV": {"r²SCAN": 0.0}}, {"form": "B", "F": {"height_A": 0.29, "neighbours_A": {"W": [2.08, 2.12, 2.17, 2.17]}, "next_atom_beyond_those_A": 2.79, "Voronoi_volume_A3": 12.9, "Bader_charge_e": -0.83}, "over_the_lowest_form_eV": {"r²SCAN": 0.4}}, {"form": "C", "F": {"height_A": 0.0, "neighbours_A": {"W": [2.11, 2.11, 2.19, 2.36, 2.36]}, "next_atom_beyond_those_A": 3.27, "Voronoi_volume_A3": 13.2, "Bader_charge_e": -0.83}, "over_the_lowest_form_eV": {"r²SCAN": 0.44}}], "lowest_form_over_the_lowest_state_of_F_here_eV": {"r²SCAN": 0.0, "PBEsol": 0.0, "RPBE": 0.0}, "main_hops": [{"hop": 1, "between_forms": ["A", "B"], "atoms_that_move_A": [["F", 1.24]], "F_at_the_top": {"height_A": 0.14, "neighbours_A": {"W": [2.14, 2.19, 2.26, 2.39, 2.54, 2.65, 2.75]}, "next_atom_beyond_those_A": 3.17, "Voronoi_volume_A3": 12.6, "Bader_charge_e": -0.84}, "top_over_its_two_ends_eV": {"r²SCAN": [0.5, 0.11]}, "top_over_the_lowest_form_eV": {"r²SCAN": 0.5}}, {"hop": 2, "between_forms": ["A", "B"], "atoms_that_move_A": [["F", 2.42]], "F_at_the_top": {"height_A": 0.01, "neighbours_A": {"W": [2.03, 2.04, 2.05]}, "next_atom_beyond_those_A": 2.68, "Voronoi_volume_A3": 13.5, "Bader_charge_e": -0.82}, "top_over_its_two_ends_eV": {"r²SCAN": [0.6, 0.2]}, "top_over_the_lowest_form_eV": {"r²SCAN": 0.6}}, {"hop": 3, "between_forms": ["B", "B"], "atoms_that_move_A": [["F", 1.47]], "F_at_the_top": {"height_A": 0.0, "neighbours_A": {"W": [2.03, 2.03, 2.05]}, "next_atom_beyond_those_A": 2.69, "Voronoi_volume_A3": 13.5, "Bader_charge_e": -0.82}, "top_over_its_two_ends_eV": {"r²SCAN": [0.2, 0.2]}, "top_over_the_lowest_form_eV": {"r²SCAN": 0.6}}, {"hop": 4, "between_forms": ["C", "B"], "atoms_that_move_A": [["F", 1.97]], "F_at_the_top": {"height_A": 0.44, "neighbours_A": {"W": [2.06, 2.08, 2.11]}, "next_atom_beyond_those_A": 2.5, "Voronoi_volume_A3": 12.9, "Bader_charge_e": -0.82}, "top_over_its_two_ends_eV": {"r²SCAN": [0.49, 0.53]}, "top_over_the_lowest_form_eV": {"r²SCAN": 0.93}}, {"hop": 5, "between_forms": ["C", "A"], "atoms_that_move_A": [["F", 2.96]], "F_at_the_top": {"height_A": 0.65, "neighbours_A": {"W": [2.19, 2.2, 2.27, 2.55, 2.63, 2.7, 2.82]}, "next_atom_beyond_those_A": 3.38, "Voronoi_volume_A3": 13.8, "Bader_charge_e": -0.84}, "top_over_its_two_ends_eV": {"r²SCAN": [0.82, 1.26]}, "top_over_the_lowest_form_eV": {"r²SCAN": 1.26}}], "lowest_route_along_[001]": {"hops_in_a_repeat": 3, "repeat_A": {"[001]": 3.17, "[1-30]": 0.0}, "highest_hop": 3, "migration_barrier_eV": {"r²SCAN": 0.6, "PBEsol": 0.61, "RPBE": 0.56}}, "lowest_route_along_[1-30]": {"hops_in_a_repeat": 3, "repeat_A": {"[001]": 4.75, "[1-30]": 5.01}, "highest_hop": 5, "migration_barrier_eV": {"r²SCAN": 1.26, "PBEsol": 1.15, "RPBE": 1.05}}}], "result": {"in the perfect crystal": {"carried_in_r²SCAN_by": "F as an interstitial", "activation_energy_eV": {"r²SCAN": 0.96, "PBEsol": 1.04, "RPBE": 1.14}}, "along [001]": {"carried_in_r²SCAN_by": "F as an interstitial", "activation_energy_eV": {"r²SCAN": 0.6, "PBEsol": 0.61, "RPBE": 0.56}}, "along [1-30]": {"carried_in_r²SCAN_by": "F as an interstitial", "activation_energy_eV": {"r²SCAN": 1.26, "PBEsol": 1.15, "RPBE": 1.05}}, "segregation_energy_eV_negative_if_bound": {"r²SCAN": -2.91, "PBEsol": -2.77, "RPBE": -2.56}, "easiest_top_over_the_lowest_state_in_the_perfect_crystal_eV": {"r²SCAN": -2.31, "PBEsol": -2.16, "RPBE": -2.0}, "easiest_direction_less_the_perfect_crystal_eV": {"r²SCAN": -0.35, "PBEsol": -0.43, "RPBE": -0.58}, "agreement": "The methods agree on the sign. In r²SCAN, PBEsol and RPBE the activation energy is lower along the boundary. They span 0.23 eV, or 40% of the largest.", "with_the_segregation_energy_counted": {"about": "That difference plus the segregation energy is the change in the activation energy of the flux of F, while it's dilute and in equilibrium with the perfect crystal. A strongly bound one soon fills its sites, and then gains less.", "easiest_direction_less_the_perfect_crystal_eV": {"r²SCAN": -3.26, "PBEsol": -3.2, "RPBE": -3.14}, "agreement": "The methods agree on the sign. In r²SCAN, PBEsol and RPBE that flux has a lower activation energy along the boundary. They span 0.12 eV, or 4% of the largest."}, "log10_rates": {"about": "The common logarithm of (kT/h) exp(−E/kT), per second, with that activation energy as E. The prefactor is assumed, and entropies and correlation are left out, so it may be off by a few powers of ten.", "at_100_C": {"easiest direction": {"r²SCAN": 4.8, "PBEsol": 4.7, "RPBE": 5.3, "spread": 0.6}, "perfect crystal": {"r²SCAN": -0.1, "PBEsol": -1.2, "RPBE": -2.5, "spread": 2.4}}, "at_400_C": {"easiest direction": {"r²SCAN": 8.7, "PBEsol": 8.6, "RPBE": 9.0, "spread": 0.4}, "perfect crystal": {"r²SCAN": 6.0, "PBEsol": 5.4, "RPBE": 4.6, "spread": 1.4}}}}, "structures": {"of": "F as an interstitial, at the boundary, relaxed in r²SCAN", "cell_A": [[7.9225, 5.0106, 0.0], [-7.9225, 5.0106, 0.0], [0.0, 0.0, 26.6772]], "boundary_at_z_A": 13.34, "symbols": "W W W W W W W W W W W W W W W W W W W W W W W W W W W W W W W W W W W W W W W W W W W W W W W W W W W W W W W W W W W W W W W W W W W W W W W W W W W W W W W W W W W W W W W W W W W W W W W W W W W W W W W W W W W W W W W W W W W W W W W W W W W W W W W W W W F", "lowest_form_A": [[-1.58, 9.49, 0.0], [-1.21, 6.52, 1.23], [-1.96, 6.52, 25.45], [1.58, 9.49, 0.0], [1.96, 6.52, 1.23], [1.21, 6.52, 25.45], [3.17, 4.48, 0.0], [3.54, 1.51, 1.23], [2.8, 1.51, 25.45], [4.75, 9.49, 0.0], [5.13, 6.52, 1.23], [4.38, 6.52, 25.45], [7.92, 9.49, 0.0], [8.3, 6.52, 1.23], [7.55, 6.52, 25.45], [-2.87, 8.52, 2.14], [-2.86, 5.5, 3.16], [-1.27, 7.52, 4.17], [-2.86, 9.52, 5.16], [-2.85, 6.51, 6.16], [-1.26, 8.52, 7.16], [-4.44, 5.5, 8.15], [-2.85, 7.5, 9.15], [-1.27, 9.52, 10.16], [-1.27, 6.5, 11.16], [-2.77, 8.54, 12.1], [-2.89, 5.47, 13.21], [-3.5, 8.55, 14.6], [-1.89, 6.48, 15.51], [-1.9, 9.52, 16.52], [-3.49, 7.5, 17.53], [-1.9, 5.5, 18.52], [-1.9, 8.52, 19.52], [-3.48, 6.51, 20.53], [-0.31, 9.52, 21.52], [-1.9, 7.52, 22.51], [-3.48, 5.5, 23.52], [-3.47, 8.52, 24.54], [0.3, 8.52, 2.14], [0.31, 5.5, 3.16], [1.9, 7.52, 4.17], [0.31, 9.52, 5.16], [0.32, 6.51, 6.15], [1.9, 8.52, 7.17], [-1.27, 5.51, 8.16], [0.32, 7.5, 9.14], [1.91, 9.52, 10.18], [1.9, 6.51, 11.18], [0.35, 8.49, 12.09], [0.05, 5.58, 13.32], [-0.4, 8.48, 14.57], [1.27, 6.5, 15.51], [1.25, 9.51, 16.53], [-0.32, 7.5, 17.53], [1.26, 5.5, 18.52], [1.27, 8.51, 19.52], [-0.32, 6.51, 20.53], [2.86, 9.52, 21.52], [1.27, 7.52, 22.51], [-0.31, 5.5, 23.52], [-0.3, 8.52, 24.53], [1.88, 3.51, 2.14], [1.9, 0.49, 3.16], [3.48, 2.51, 4.17], [1.9, 4.51, 5.16], [1.9, 1.5, 6.15], [3.48, 3.5, 7.16], [0.32, 0.49, 8.16], [1.91, 2.49, 9.15], [3.48, 4.52, 10.16], [3.5, 1.48, 11.11], [1.91, 3.54, 12.07], [1.3, 0.46, 13.47], [1.19, 3.53, 14.58], [2.84, 1.48, 15.56], [2.85, 4.52, 16.52], [1.27, 2.49, 17.53], [2.85, 0.49, 18.52], [2.85, 3.5, 19.51], [1.27, 1.5, 20.52], [4.44, 4.51, 21.52], [2.85, 2.51, 22.51], [1.27, 0.49, 23.52], [1.28, 3.51, 24.54], [3.47, 8.52, 2.14], [3.48, 5.5, 3.16], [5.07, 7.52, 4.17], [3.48, 9.52, 5.16], [3.48, 6.51, 6.15], [5.07, 8.51, 7.16], [1.9, 5.5, 8.16], [3.49, 7.5, 9.14], [5.08, 9.51, 10.15], [5.07, 6.5, 11.17], [3.57, 8.48, 12.11], [3.17, 5.53, 13.34], [2.77, 8.48, 14.57], [4.43, 6.51, 15.5], [4.42, 9.52, 16.5], [2.85, 7.51, 17.53], [4.43, 5.51, 18.52], [4.43, 8.52, 19.51], [2.85, 6.51, 20.53], [6.02, 9.52, 21.52], [4.44, 7.52, 22.51], [2.86, 5.5, 23.52], [2.87, 8.52, 24.54], [6.64, 8.52, 2.14], [6.65, 5.5, 3.16], [8.24, 7.52, 4.17], [6.65, 9.52, 5.16], [6.65, 6.51, 6.15], [8.24, 8.52, 7.16], [5.07, 5.5, 8.16], [6.66, 7.5, 9.14], [8.24, 9.52, 10.16], [8.23, 6.48, 11.17], [6.73, 8.48, 12.1], [6.29, 5.59, 13.36], [5.99, 8.49, 14.58], [7.6, 6.5, 15.52], [7.61, 9.52, 16.52], [6.02, 7.5, 17.54], [7.61, 5.51, 18.52], [7.6, 8.52, 19.52], [6.02, 6.51, 20.53], [9.19, 9.52, 21.52], [7.61, 7.52, 22.51], [6.03, 5.5, 23.52], [6.04, 8.52, 24.54], [3.17, 1.44, 13.34]], "top_of_the_easiest_route_A": [[-1.58, 9.49, 0.0], [-1.21, 6.52, 1.23], [-1.96, 6.52, 25.45], [1.58, 9.49, 0.0], [1.96, 6.52, 1.23], [1.21, 6.52, 25.45], [3.17, 4.48, 0.0], [3.54, 1.51, 1.23], [2.8, 1.51, 25.45], [4.75, 9.49, 0.0], [5.13, 6.52, 1.23], [4.38, 6.52, 25.45], [7.92, 9.49, 0.0], [8.3, 6.52, 1.23], [7.55, 6.52, 25.45], [-2.88, 8.52, 2.14], [-2.88, 5.5, 3.15], [-1.3, 7.52, 4.16], [-2.89, 9.52, 5.15], [-2.9, 6.51, 6.14], [-1.31, 8.51, 7.16], [-4.49, 5.5, 8.15], [-2.91, 7.5, 9.13], [-1.32, 9.54, 10.13], [-1.34, 6.49, 11.16], [-2.92, 8.69, 11.96], [-3.17, 5.17, 13.34], [-3.42, 8.7, 14.72], [-1.82, 6.46, 15.54], [-1.82, 9.54, 16.57], [-3.43, 7.5, 17.54], [-1.85, 5.5, 18.53], [-1.85, 8.51, 19.52], [-3.44, 6.51, 20.54], [-0.28, 9.52, 21.53], [-1.87, 7.52, 22.52], [-3.46, 5.5, 23.52], [-3.46, 8.52, 24.54], [0.29, 8.52, 2.14], [0.29, 5.5, 3.16], [1.87, 7.52, 4.16], [0.28, 9.52, 5.15], [0.27, 6.51, 6.15], [1.85, 8.52, 7.15], [-1.33, 5.5, 8.15], [0.25, 7.5, 9.14], [1.83, 9.52, 10.15], [1.81, 6.48, 11.17], [0.28, 8.49, 12.11], [0.0, 5.51, 13.34], [-0.3, 8.5, 14.61], [1.33, 6.5, 15.49], [1.34, 9.52, 16.52], [-0.26, 7.5, 17.54], [1.31, 5.51, 18.53], [1.32, 8.52, 19.52], [-0.28, 6.51, 20.53], [2.89, 9.52, 21.53], [1.3, 7.52, 22.51], [-0.29, 5.5, 23.52], [-0.29, 8.52, 24.54], [1.87, 3.51, 2.14], [1.88, 0.49, 3.16], [3.46, 2.51, 4.16], [1.86, 4.51, 5.15], [1.86, 1.5, 6.14], [3.44, 3.5, 7.15], [0.27, 0.5, 8.14], [1.84, 2.49, 9.14], [3.4, 4.52, 10.11], [3.4, 1.45, 11.14], [1.88, 3.49, 12.07], [1.58, 0.5, 13.33], [1.3, 3.48, 14.57], [2.92, 1.48, 15.52], [2.9, 4.53, 16.55], [1.33, 2.49, 17.53], [2.91, 0.5, 18.52], [2.9, 3.5, 19.52], [1.31, 1.5, 20.53], [4.47, 4.51, 21.53], [2.88, 2.51, 22.52], [1.29, 0.49, 23.52], [1.29, 3.51, 24.54], [3.46, 8.52, 2.14], [3.46, 5.5, 3.15], [5.04, 7.52, 4.16], [3.44, 9.52, 5.15], [3.44, 6.51, 6.14], [5.02, 8.52, 7.15], [1.83, 5.5, 8.14], [3.42, 7.5, 9.12], [5.0, 9.52, 10.15], [5.0, 6.51, 11.14], [3.41, 8.43, 12.03], [3.14, 5.55, 13.33], [2.89, 8.48, 14.58], [4.5, 6.51, 15.54], [4.5, 9.52, 16.53], [2.9, 7.51, 17.54], [4.49, 5.51, 18.54], [4.48, 8.52, 19.52], [2.89, 6.51, 20.54], [6.06, 9.52, 21.53], [4.46, 7.52, 22.52], [2.88, 5.5, 23.52], [2.88, 8.52, 24.54], [6.63, 8.52, 2.14], [6.63, 5.5, 3.15], [8.21, 7.52, 4.16], [6.61, 9.52, 5.15], [6.61, 6.51, 6.14], [8.19, 8.52, 7.16], [5.01, 5.51, 8.14], [6.6, 7.5, 9.14], [8.16, 9.52, 10.16], [8.17, 6.5, 11.19], [6.61, 8.48, 12.1], [6.36, 5.55, 13.35], [6.09, 8.43, 14.65], [7.7, 6.48, 15.51], [7.68, 9.52, 16.53], [6.08, 7.5, 17.56], [7.67, 5.51, 18.53], [7.65, 8.52, 19.52], [6.06, 6.51, 20.54], [9.23, 9.52, 21.53], [7.64, 7.52, 22.51], [6.04, 5.5, 23.52], [6.05, 8.52, 24.54], [-3.17, 7.22, 13.34]]}, "run_times": ["search for forms and paths on the learned potential PET-MAD, 29 runs (127 to 131 atoms): 2 to 1,112 s each on 8 vCPUs (AMD EPYC, AMD EPYC 9755, Intel Xeon).", "search for forms and paths on the learned potential PET-MAD, 3 runs (129 to 131 atoms): 33 to 4,113 s each on 16 vCPUs (AMD EPYC, AMD EPYC 9755).", "r²SCAN relaxations of forms, paths and saddles in the DFT code, 37 runs (128 to 131 atoms): 107 to 4,553 s each on 16 vCPUs (AMD EPYC, Intel Xeon).", "r²SCAN single point, with a search for lower electronic states, in the DFT code, 11 runs (129 to 131 atoms): 44 to 75 s each on one H100.", "PBEsol stresses of the perfect crystal, for its lattice, in the DFT code (1 atoms): 4 s on 16 vCPUs (AMD EPYC).", "PBEsol single point, with a search for lower electronic states, in the DFT code, 6 runs (129 to 131 atoms): 17 to 45 s each on one H100.", "RPBE stresses of the perfect crystal, for its lattice, in the DFT code (1 atoms): 5 s on 16 vCPUs (AMD EPYC).", "RPBE single point, with a search for lower electronic states, in the DFT code, 5 runs (130 to 131 atoms): 25 to 34 s each on one H100.", "r²SCAN relaxations of forms, paths and saddles in the DFT code, 2 runs (131 atoms): 13 to 64 s each on one H100.", "force constants on the learned potential PET-MAD, from which DFT's optimiser starts (131 atoms): 39 s on 8 vCPUs (AMD EPYC 9755).", "r²SCAN single point, with a search for lower electronic states, in the DFT code, 2 runs (128 to 129 atoms): 40 to 42 s each on one H200.", "PBEsol single point, with a search for lower electronic states, in the DFT code, 2 runs (128 to 129 atoms): 18 to 19 s each on one H200.", "RPBE single point, with a search for lower electronic states, in the DFT code, 3 runs (128 to 129 atoms): 16 to 21 s each on one H200.", "r²SCAN relaxations of forms, paths and saddles in the DFT code, 5 runs (129 atoms): 147 to 1,610 s each on 8 vCPUs (AMD EPYC).", "r²SCAN relaxations of forms, paths and saddles in the DFT code, in which at least one calculation stopped for want of memory: 202 s on 8 vCPUs (AMD EPYC).", "r²SCAN single point, with a search for lower electronic states, in the DFT code (128 atoms): 372 s on 16 vCPUs (AMD EPYC).", "PBEsol single point, with a search for lower electronic states, in the DFT code (128 atoms): 125 s on 16 vCPUs (AMD EPYC).", "RPBE single point, with a search for lower electronic states, in the DFT code (128 atoms): 130 s on 16 vCPUs (AMD EPYC)."]}